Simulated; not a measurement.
{"material": "P-6m2 WN(0001) on R-3m RbNdO₂(0001)", "family": "metals on semiconductors and insulators", "design": {"substrate": "RbNdO2", "film": "WN", "fit": 1}, "method": "One abrupt interface between two stoichiometric slabs in vacuum, at 0 K, with the film strained to the substrate. Indices are on the axes of each space group's standard setting. Each crystal was relaxed beforehand in r²SCAN+rVV10 in VASP. The learned potential PET-MAD ranked its faces and endings, and with D3 chose the arrangement, and but for magnetic metals and some other magnets set the film's thinning and inner displacements and each slab's far face, which DFT holds as they are. r²SCAN+rVV10 in our DFT code (PAW, 480 eV, dipole correction) relaxed up to 6 Å on each side of the interface, and the same atoms of each slab alone, for up to three pairs of endings. The values are those of the pair with the highest work of separation less the cost of its two cuts, which is the potential's less what the bare slabs gain in DFT. Band edges are those of the unstrained bulk crystals in HSE06, plus any spin–orbit shift from r²SCAN in VASP, lined up by the atoms' potentials in each slab's middle, and followed to the interface along any field there.", "check_against_measurements": {"summary": "The barriers were compared with published measurements on 249 pairs, whatever face was measured and with a pair's two barriers related by its measured gap, and were 0.45 eV off for electrons and 0.53 for holes (root mean square), with the largest misses on wide gaps. Their differences between two substrates under one metal beat predicting none, though for electrons only narrowly without the gaps of over 5 eV, but those between two metals on one substrate didn't: they were 0.44 eV off against 0.38, though 70% of those measured at 0.2 eV or more had the right sign. The works were compared with those of 62 pairs, mostly from liquid drops on ceramics or glass and then raised by 28% (the median by which the solid metals' calculated surface energies exceed their liquids' measured surface tensions), and were 0.76 J/m² too high on average, most of all on nitrides, SiC and diamond, and their differences were worse than predicting none (1.04 against 0.54 J/m²). The dipole is unchecked. Where two metals' barriers were calculated to differ by 0.65 eV or more, the measured difference was typically a third of that, so a ranking of metals is the calculation's, and may not hold in real contacts. The 25 electron barriers that were calculated at 0.6 eV or less, with 1.5 eV or more for holes, were 0.5 eV too low on average. About a fifth of the library was added after this comparison: most of its magnets, ordered alloys and semimetals, every crystal of over 24 atoms, and those with Pr, Nd or a noble gas. Eleven electron barriers with those metals, seven of them Cr's, were then 0.77 eV off, or 0.43 without Cr on BN, which was 2.2 eV too low. Three more were stopped unfinished.", "properties": {"electron barrier": {"bar": "missed, with an error in a change of substrate of 0.63 eV, against a bar of 0.40 and 1.31 for predicting no change", "least_change_taken_as_resolved": "0.65 eV"}, "hole barrier": {"bar": "missed, with an error in a change of substrate of 0.80 eV, against a bar of 0.40 and 1.71 for predicting no change", "least_change_taken_as_resolved": "0.8 eV"}}, "failed": {"a barrier's change between two metals on one substrate": "an error of 0.44 eV, against a bar of 0.40 and 0.38 for predicting no change", "work of separation": "an error in a change of 1.04 J/m², against a bar of 0.45 and 0.54 for predicting no change"}}, "known_limit": "Against measurements of liquid metals on crystals with a gap, this method's works of separation did worse than predicting no change. They are those of ideal, clean faces, and can be many times the measured ones, above all on diamond, SiC and nitrides.", "warnings": ["The 4f electrons of Nd are held in the core, as for a trivalent atom, by pslibrary's PAW files with an added f projector that was set by agreement with VASP.", "In real RbNdO₂, 4f levels can lie inside this gap, which may then be narrower by half an eV or more, and neither code has them.", "Nothing tests how far the two crystals would react in time, or whether this interface could be grown. Other faces, endings or oxygen contents can give very different values."], "caution": "Some of these results are doubtful; see the notes after them.", "substrate": {"formula": "RbNdO2", "space_group": "R-3m", "lattice_lengths_A": [3.634, 3.634, 19.558], "face": "(0001)", "cells_in_the_ending": 2, "outer_planes_before_relaxing": "Rb, O₂ at 2.1 Å", "on_the_relaxed_bare_face": "each element's outermost atom lies at a depth of 0.0 Å for Rb, 1.7 Å for O and 2.9 Å for Nd", "hse06_gap_eV": 4.79, "r2scan_rvv10_gap_without_spin_orbit_coupling_eV": 3.8, "spin_orbit_coupling_included": true, "bare_ionisation_energy_eV": 2.48, "bare_electron_affinity_eV": -2.3}, "film": {"formula": "WN", "space_group": "P-6m2", "lattice_lengths_A": [2.845, 2.845, 2.888], "face": "(0001)", "cells_in_the_ending": 1, "outer_planes_before_relaxing": "N, W at 1.4 Å, N at 2.9 Å", "on_the_relaxed_bare_face": "each element's outermost atom lies at a depth of 0.0 Å for N and 1.2 Å for W", "note": "The lattice lengths are the unstrained crystal's, and the bare levels the strained film's.", "bare_work_function_eV": 7.36}, "fit": "7 cells of WN(0001) on 4 of RbNdO₂(0001), with [5-4-10] along [1-210], in 45.7 Å² and 104 atoms; the film is strained by −3.4% and −3.4% in the plane and +2.6% along its normal", "values": {"electron_barrier_eV": 4.08, "hole_barrier_eV": 0.71, "work_of_separation_J_per_m2": 1.01, "shortest_distance_across_A": 2.86, "interface_dipole_eV": 5.59}, "standard_errors": {}, "definitions": {"electron_barrier_eV": "The substrate's conduction edge less the Fermi level.", "hole_barrier_eV": "The Fermi level less the substrate's valence edge.", "work_of_separation_J_per_m2": "The energy to part the interface into two relaxed slabs, with the film still strained.", "shortest_distance_across_A": "The shortest distance between an atom of the substrate and one of the film.", "interface_dipole_eV": "How far joining raises the film's levels against the substrate's, from where a common vacuum level puts them."}, "search": ["the learned potential PET-MAD, with D3's dispersion, relaxed 32 placings of 2 pairs of endings, and has a work of separation of 1.50 J/m² for this one", "RbNdO₂(0001) is made neutral by a partly filled outer plane, and ends, before relaxing and in 2 cells of its face, in Rb, O₂ at 2.1 Å", "WN ends, before relaxing and in one cell of its face, in N, W at 1.4 Å, N at 2.9 Å", "the potential has no spin, and was given La in place of Nd"], "other_endings": ["in the same DFT with WN ending in W, N at 1.4 Å, W at 2.9 Å, which ranks 0.54 J/m² behind: electron barrier 4.07 eV, hole barrier 0.71 eV, dipole +3.69 eV and work of separation 0.50 J/m², with a bare work function of 5.46 eV for WN and W–Rb nearest across (its joined cell's furthest atom, of Rb, moved 0.29 Å; less sure, for states deep in a bare slab's gap)"], "bonding": "shortest distance across 2.86 Å (N–Rb, the film's atom first); contacts within 1.17 times their covalent radii and 0.7 Å of both atoms' shortest: N–Rb 10.9 per nm² at 2.86–3.29 Å", "structure": {"cell_A": [[-7.268, 0.0, 0.0], [3.634, -6.294, 0.0], [0.0, 0.0, 46.08]], "symbols": "Rb O O Nd Nd O O Rb Rb O O Nd Nd O O Rb Rb O O Nd Nd O O Rb Rb O O Nd Nd O O Rb Rb O O Nd Nd O O Rb Rb O O Nd Nd O O Rb W N W N W N W N W N W N W N W N W N W N W N W N W N W N W N W N W N W N W N W N W N W N W N W N W N W N W N W N", "substrate_atoms": 48, "positions_from_the_learned_potential_A": [[-2.02, -3.27, 7.13], [-3.58, -4.17, 9.12], [-0.12, -4.26, 8.93], [-0.01, -2.1, 10.07], [-1.84, -5.25, 10.33], [-1.78, -3.12, 11.51], [-0.07, -0.04, 11.42], [-0.0, -4.2, 13.48], [-3.63, -4.2, 13.48], [-1.82, -5.25, 15.55], [-0.0, -2.1, 15.55], [1.82, -3.15, 16.74], [-1.82, -3.15, 16.74], [0.0, -4.2, 17.94], [-3.63, -4.2, 17.94], [-0.0, -2.1, 20.0], [-1.82, -5.25, 20.0], [-1.85, -3.16, 21.88], [-5.41, -3.12, 21.96], [-3.64, -4.2, 23.33], [0.0, -4.2, 23.14], [-0.07, -2.14, 24.27], [-1.75, -5.21, 24.39], [-1.76, -3.1, 26.47], [-3.84, -0.12, 7.13], [-5.4, -1.02, 9.12], [-1.93, -1.11, 8.93], [1.81, -5.25, 10.07], [-3.65, -2.1, 10.33], [0.04, -6.27, 11.51], [1.75, -3.19, 11.42], [-1.82, -1.05, 13.48], [-5.45, -1.05, 13.48], [-3.63, -2.1, 15.55], [1.82, -5.25, 15.55], [-0.0, -0.0, 16.74], [-3.63, -0.0, 16.74], [-1.82, -1.05, 17.94], [-5.45, -1.05, 17.94], [1.82, -5.25, 20.0], [-3.63, -2.1, 20.0], [-3.66, -0.02, 21.89], [-3.59, -6.27, 21.96], [-5.46, -1.06, 23.36], [-1.81, -1.05, 23.15], [1.77, -5.27, 24.26], [-3.57, -2.05, 24.4], [0.26, -6.12, 26.48], [3.09, -5.95, 38.95], [-3.14, -4.76, 37.48], [3.08, -5.95, 36.06], [-3.15, -4.76, 34.57], [3.08, -5.95, 33.1], [-3.14, -4.75, 31.68], [3.1, -5.95, 30.17], [-3.13, -4.75, 28.98], [-5.74, -1.45, 38.95], [-4.7, -0.26, 37.48], [-5.74, -1.46, 36.06], [-4.71, -0.26, 34.57], [-5.74, -1.46, 33.11], [-4.7, -0.26, 31.69], [-5.74, -1.46, 30.17], [-4.69, -0.26, 28.99], [-1.59, -5.05, 38.95], [-0.55, -3.86, 37.48], [-1.59, -5.05, 36.06], [-0.55, -3.86, 34.57], [-1.59, -5.05, 33.11], [-0.55, -3.86, 31.69], [-1.58, -5.05, 30.19], [-0.54, -3.85, 28.99], [-3.66, -3.25, 38.95], [-2.62, -2.06, 37.48], [-3.67, -3.25, 36.06], [-2.63, -2.06, 34.57], [-3.67, -3.26, 33.11], [-2.62, -2.06, 31.69], [-3.66, -3.25, 30.18], [-2.62, -2.04, 28.99], [-3.14, -0.56, 38.95], [1.53, -5.65, 37.48], [-3.15, -0.56, 36.06], [1.52, -5.65, 34.57], [-3.15, -0.56, 33.11], [1.53, -5.65, 31.69], [-3.14, -0.56, 30.2], [1.53, -5.65, 28.99], [1.01, -4.15, 38.95], [-5.22, -2.96, 37.48], [1.01, -4.15, 36.06], [-5.23, -2.96, 34.57], [1.01, -4.15, 33.11], [-5.22, -2.95, 31.69], [1.02, -4.15, 30.18], [-5.21, -2.96, 28.98], [-1.07, -2.35, 38.95], [-0.03, -1.16, 37.48], [-1.07, -2.36, 36.06], [-0.03, -1.16, 34.57], [-1.07, -2.35, 33.11], [-0.03, -1.16, 31.68], [-1.06, -2.35, 30.19], [-0.03, -1.17, 28.97]], "relaxed_positions_A": [[-2.02, -3.27, 7.13], [-3.58, -4.17, 9.12], [-0.12, -4.26, 8.93], [-0.01, -2.1, 10.07], [-1.84, -5.25, 10.33], [-1.78, -3.12, 11.51], [-0.07, -0.04, 11.42], [0.0, -4.2, 13.48], [-3.63, -4.2, 13.48], [-1.82, -5.25, 15.55], [0.0, -2.1, 15.55], [1.82, -3.15, 16.74], [-1.82, -3.15, 16.74], [0.0, -4.2, 17.94], [-3.63, -4.2, 17.94], [0.0, -2.1, 20.0], [-1.82, -5.25, 20.0], [-1.86, -3.17, 21.97], [-5.41, -3.12, 22.06], [-3.64, -4.2, 23.36], [-0.0, -4.2, 23.18], [-0.07, -2.14, 24.29], [-1.73, -5.2, 24.41], [-1.75, -3.13, 26.46], [-3.84, -0.12, 7.13], [-5.4, -1.02, 9.12], [-1.93, -1.11, 8.93], [1.81, -5.25, 10.07], [-3.65, -2.1, 10.33], [0.04, -6.27, 11.51], [1.75, -3.19, 11.42], [-1.82, -1.05, 13.48], [-5.45, -1.05, 13.48], [-3.63, -2.1, 15.55], [1.82, -5.25, 15.55], [0.0, 0.0, 16.74], [-3.63, 0.0, 16.74], [-1.82, -1.05, 17.94], [-5.45, -1.05, 17.94], [1.82, -5.25, 20.0], [-3.63, -2.1, 20.0], [-3.68, -0.03, 21.99], [-3.59, -6.27, 22.06], [-5.46, -1.06, 23.4], [-1.82, -1.05, 23.18], [1.76, -5.28, 24.27], [-3.55, -2.05, 24.41], [0.24, -6.16, 26.46], [3.1, -5.95, 38.95], [-3.13, -4.75, 37.49], [3.1, -5.95, 36.06], [-3.13, -4.75, 34.58], [3.09, -5.94, 33.11], [-3.14, -4.74, 31.68], [3.09, -5.94, 30.16], [-3.13, -4.74, 28.97], [-5.72, -1.45, 38.95], [-4.69, -0.25, 37.49], [-5.73, -1.45, 36.06], [-4.69, -0.25, 34.58], [-5.74, -1.45, 33.11], [-4.7, -0.25, 31.68], [-5.74, -1.45, 30.16], [-4.69, -0.25, 28.99], [-1.57, -5.05, 38.95], [-0.53, -3.85, 37.49], [-1.57, -5.05, 36.06], [-0.54, -3.85, 34.58], [-1.58, -5.04, 33.11], [-0.54, -3.85, 31.68], [-1.58, -5.04, 30.18], [-0.54, -3.85, 28.98], [-3.65, -3.25, 38.95], [-2.61, -2.05, 37.49], [-3.65, -3.25, 36.06], [-2.62, -2.05, 34.58], [-3.66, -3.25, 33.11], [-2.62, -2.05, 31.68], [-3.66, -3.25, 30.17], [-2.62, -2.04, 28.98], [-3.13, -0.55, 38.95], [1.54, -5.65, 37.49], [-3.13, -0.55, 36.06], [1.54, -5.65, 34.58], [-3.14, -0.55, 33.11], [1.54, -5.64, 31.68], [-3.14, -0.55, 30.19], [1.53, -5.65, 28.98], [1.02, -4.15, 38.95], [-5.21, -2.95, 37.49], [1.02, -4.15, 36.06], [-5.21, -2.95, 34.58], [1.02, -4.14, 33.11], [-5.21, -2.95, 31.68], [1.02, -4.14, 30.17], [-5.21, -2.95, 28.98], [-1.05, -2.35, 38.95], [-0.01, -1.15, 37.49], [-1.06, -2.35, 36.06], [-0.02, -1.15, 34.58], [-1.06, -2.35, 33.11], [-0.02, -1.15, 31.67], [-1.06, -2.35, 30.18], [-0.03, -1.15, 28.97]], "largest_force_eV_per_A": 0.038}, "notes_on_the_results": {"warnings": ["Alone, the slab of RbNdO₂ has states deep in its gap, as a face that isn't fully reconstructed does. Its bare levels, the dipole and the work may therefore be far from a real surface's, and so may the line-up where the crystals hardly bond."]}, "run_times": ["structure search with the learned potential PET-MAD and D3 (104 atoms): 147 s on 16 vCPUs (AMD EPYC).", "r²SCAN+rVV10 potentials and edges of a bulk crystal in our DFT code (4 atoms): 4 s on 16 vCPUs (AMD EPYC).", "HSE06 band edges of a bulk crystal in our DFT code (4 atoms): 22 s on 16 vCPUs (AMD EPYC).", "r²SCAN+rVV10 relaxation of a slab in our DFT code, 4 runs (56 to 104 atoms): 70 to 1,165 s each on 16 vCPUs (AMD EPYC, Intel Xeon).", "r²SCAN+rVV10 single point of a slab in our DFT code, 5 runs (48 to 104 atoms): 43 to 742 s each on 16 vCPUs (AMD EPYC, Intel Xeon).", "r²SCAN+rVV10 relaxation of a slab in our DFT code (48 atoms): 172 s on 16 vCPUs (AMD EPYC)."]}